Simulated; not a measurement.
{"series": "Adsorption of the compounds MF6 on bare MgO(100)", "what_changes": "the central atom M", "about": "These values are gathered from the members' own records, and the series may have further members that aren't given here. A pair of members is compared in the methods that have both. The methods disagree on it if two put it in opposite orders, each by more than any stated margin, and it's otherwise too close to tell if one is within that margin. Signs are counted likewise. A percentage is null where the mean size is within the margin. Agreement between methods doesn't show that they're right.", "quantities": [{"quantity": "adsorption energy, in eV", "methods_and_checks": ["Plane-wave PAW DFT, with one adsorbate in a periodic slab's cell. A learned potential proposed the poses, r²SCAN+rVV10 relaxed the best, and the other functionals took its lowest structure, which they relaxed again on metals and left as it was elsewhere, so another form may be lower in them. Each value is for the lowest structure found in which the adsorbate stays whole, counted from the clean slab and the free adsorbate, and is negative for binding. A member that reacted in every start, or in effect in its lowest structure, is missing. Reactions weren't searched for and no barrier was calculated, so a member with no remark on a lower product may be only metastable too. Members can also differ in their cell, as each one's coverage shows, and unlike surfaces in their slab's thickness and in how fully they're ended."], "members": [{"member": "SF6", "note": "0.7 per nm²; F partly bonded to the surface's Mg at 2.62 Å; its class is unchecked against measurements", "r²SCAN+rVV10": -0.28, "rev-vdW-DF2": -0.17, "RPBE-D3": -0.21, "HSE06-D3": -0.32, "ωB97M-V": -0.26}, {"member": "MoF6", "note": "0.7 per nm²; Mo bonded to the surface's O at 1.92 Å, with 1 Mg–O bond of the slab opened; its class is unchecked against measurements", "r²SCAN+rVV10": -2.39, "rev-vdW-DF2": -1.86, "RPBE-D3": -1.88, "HSE06-D3": -2.36, "ωB97M-V": -2.2}, {"member": "WF6", "note": "0.7 per nm²; W bonded to the surface's O at 1.94 Å, with 1 Mg–O bond of the slab opened; its class is unchecked against measurements", "r²SCAN+rVV10": -2.3, "rev-vdW-DF2": -1.77, "RPBE-D3": -1.49, "HSE06-D3": -2.36, "ωB97M-V": -2.2}], "agreement": {"margin": 0.05, "all methods": {"on_each_member's_sign": {"agree": 3, "disagree": 0}, "on_each_pair's_order": {"agree": 2, "disagree": 0, "too_close_to_tell": 1}}, "rev-vdW-DF2 against r²SCAN+rVV10": {"on_each_member's_sign": {"agree": 3, "disagree": 0}, "on_each_pair's_order": {"agree": 3, "disagree": 0}, "mean_difference": 0.39, "mean_absolute_difference_as_percent_of_the_mean_size": 23.5, "mean_absolute_difference_in_changes_between_members_as_percent_of_their_mean_size": 19.9}, "RPBE-D3 against r²SCAN+rVV10": {"on_each_member's_sign": {"agree": 3, "disagree": 0}, "on_each_pair's_order": {"agree": 3, "disagree": 0}, "mean_difference": 0.463, "mean_absolute_difference_as_percent_of_the_mean_size": 28.0, "mean_absolute_difference_in_changes_between_members_as_percent_of_their_mean_size": 35.1}, "HSE06-D3 against r²SCAN+rVV10": {"on_each_member's_sign": {"agree": 3, "disagree": 0}, "on_each_pair's_order": {"agree": 2, "disagree": 0, "too_close_to_tell": 1}, "mean_difference": -0.0233, "mean_absolute_difference_as_percent_of_the_mean_size": 2.6, "mean_absolute_difference_in_changes_between_members_as_percent_of_their_mean_size": 4.3}, "ωB97M-V against r²SCAN+rVV10": {"on_each_member's_sign": {"agree": 3, "disagree": 0}, "on_each_pair's_order": {"agree": 2, "disagree": 0, "too_close_to_tell": 1}, "mean_difference": 0.103, "mean_absolute_difference_as_percent_of_the_mean_size": 6.2, "mean_absolute_difference_in_changes_between_members_as_percent_of_their_mean_size": 8.1}}}]}